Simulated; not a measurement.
{"property": "how strain changes a point defect's energies", "host": "diamond", "formula": "C", "defect": "Re on a site of C", "symbol": "Re_C", "method": "Plane-wave PAW DFT, in a supercell of 256 sites with one k-point away from Γ, Gaussian smearing of 0.01 eV and no symmetry, at 0 K and without vibrations, dispersion or spin–orbit coupling. Each charge starts from its own lowest site, structure and spin, which a search of many sites, rebonded shapes and random moves had found in r²SCAN and HSE06, without strain. Other low shapes or spins were tried again here, and any that came lower was taken. HSE06 relaxed the atoms to 0.005 eV/Å without strain, and to 0.01 at each strain of the series. DD-r²SCAN and r²SCAN each moved the atoms again, without strain. Each method has its own lattice and elastic constants, and its cutoff's middle is 390 eV in HSE06, 450 eV in DD-r²SCAN and 450 eV in r²SCAN. DD-r²SCAN is a dielectric-dependent global hybrid on r²SCAN, whose 17.3% of exact exchange is the inverse of r²SCAN's optical permittivity. G₀W₀ gives only the slope of the host's gap, on r²SCAN's orbitals and lattice and among 6×6×6 k-points. Each relaxed cell was searched for lower electronic states, with an open shell's net spin held. A strained one starts from the unstrained structure and magnetic order, so another form may come lower under strain. Dipoles come from the stress less the perfect supercell's, averaged over the defect's own symmetry. Charged formation energies have Kumagai and Oba's correction, with r²SCAN's static permittivity and its slope in the strain. Their dipoles take the band edge's own slope, in place of the program's estimated offset.", "known_error": "Against measurements, and as a share of their mean size, HSE06 missed the volumes of 12 dopants in Si, Ge, GaAs and diamond by 20% on average, the pressure shifts of 16 levels in Si, Ge, GaAs and InP by 19%, and the traceless dipoles of 6 defects in Si and diamond by 26%, with every clear sign right. Most of those levels' shifts are largely the band's own. No other host was checked, and so no oxide or nitride.", "definitions": "Strain and stress are positive in tension. The conventional cell's a lies along x and its b in the plane of x and y, and tensors are listed as xx, yy, zz, yz, xz and xy. The elastic dipole is minus the formation energy's slope in the strain, with the atoms' chemical potentials fixed. The relaxation volume is that energy's slope in the pressure, where 1 Å³ is 6.24 meV/GPa. It's the crystal's change of volume at a fixed number of sites. An atom's listed neighbours are only its nearest, and may leave out bonds that are over about a tenth longer. A charged defect's values depend on where its electrons go, and have the Fermi level tied to the valence band's top unless they name the conduction band. Where a strain splits either edge, dipoles and slopes take its mean, while the series takes the highest valence state and the lowest conduction one. Under biaxial strain the crystal is a film on the named plane with a free face, and under uniaxial stress a bar along the named direction with free sides, both by linear elasticity. Slopes are for the printed orientation under each equivalent plane or direction. The series takes at each sign the one that lowers the energy most, as if the defect could turn. Each charge is oriented and turned by itself, so the difference of two charges' printed slopes needn't be a level's.", "notes": [], "host_crystal": {"space_group": "Fd-3m", "a_b_c_Å": {"HSE06": [3.545, 3.545, 3.545], "DD-r²SCAN": [3.546, 3.546, 3.546], "r²SCAN": [3.56, 3.56, 3.56]}, "volume_per_atom_Å3": {"HSE06": 5.57, "DD-r²SCAN": 5.57, "r²SCAN": 5.64}, "bulk_modulus_GPa": {"HSE06": 471, "DD-r²SCAN": 471, "r²SCAN": 451}, "elastic_constants_in_HSE06_GPa": {"C11": 1138, "C12": 137, "C44": 609}, "band_gap_eV": {"HSE06": 5.33, "DD-r²SCAN": 5.62, "r²SCAN": 4.36}, "gap_under_pressure_meV_per_GPa": {"HSE06": 5.3, "DD-r²SCAN": 5.4, "r²SCAN": 5.1, "G₀W₀": 6.2}, "dipole_to_add_per_unit_charge_for_the_conduction_band_in_HSE06_eV": [2.5, 2.5, 2.5, 0.0, 0.0, 0.0]}, "states": [{"charge": 1, "net_spin_μB": 2, "structure_in_HSE06": {"point_group_within_0.04_Å": "-43m", "in_words": "One Re has 4 C at 1.84 Å, and lies on a site of C, which in the perfect crystal has 4 neighbours at a mean 1.53 Å. The host's other largest moves are C by 0.31 Å, C by 0.31 Å, C by 0.31 Å and C by 0.31 Å. The largest moments, in μB, are 1.41 on Re.", "nearest_atoms_Å": ["Re 0.00 0.00 0.00", "C 1.06 -1.06 -1.06", "C -1.06 1.06 -1.06", "C -1.06 -1.06 1.06", "C 1.06 1.06 1.06"]}, "Bader_charges_and_volumes_in_HSE06": "Re +1.41 e and 10.6 Å³", "elastic_dipole_eV": {"HSE06": [42.1, 42.1, 42.1, 0.0, 0.0, 0.0], "DD-r²SCAN": [42.6, 42.6, 42.6, 0.0, 0.0, 0.0], "r²SCAN": [41.6, 41.6, 41.6, 0.0, 0.0, 0.0]}, "relaxation_volume_Å3": {"HSE06": 14.3, "DD-r²SCAN": 14.5, "r²SCAN": 14.8}, "relaxation_volume_with_the_Fermi_level_at_the_conduction_band_Å3": {"HSE06": 15.2, "DD-r²SCAN": 15.4, "r²SCAN": 15.6}, "slopes_of_the_formation_energy": {"meV_per_%_of_biaxial_strain": {"(0 0 1), (0 1 0), (1 0 0)": {"HSE06": -741, "DD-r²SCAN": -758, "r²SCAN": -743}}, "meV_per_%_of_strain_under_uniaxial_stress": {"[1 1 0], [1 -1 0], [1 0 -1], [0 1 1], [1 0 1], [0 1 -1]": {"HSE06": -367, "DD-r²SCAN": -375, "r²SCAN": -366}}}}, {"charge": 0, "net_spin_μB": 1, "structure_in_HSE06": {"point_group_within_0.04_Å": "-42m", "in_words": "One Re has 4 C at 1.84 Å, and lies on a site of C, which in the perfect crystal has 4 neighbours at a mean 1.53 Å. The host's other largest moves are C by 0.30 Å, C by 0.30 Å, C by 0.30 Å and C by 0.30 Å. The largest moments, in μB, are 0.70 on Re.", "nearest_atoms_Å": ["Re 0.00 0.00 0.00", "C 1.06 -1.07 -1.06", "C -1.06 1.07 -1.06", "C -1.06 -1.07 1.06", "C 1.06 1.07 1.06"]}, "Bader_charges_and_volumes_in_HSE06": "Re +1.15 e and 10.9 Å³", "elastic_dipole_eV": {"HSE06": [39.9, 46.5, 39.9, 0.0, 0.0, 0.0], "DD-r²SCAN": [40.4, 47.0, 40.4, 0.0, 0.0, 0.0], "r²SCAN": [39.4, 46.0, 39.4, 0.0, 0.0, 0.0]}, "relaxation_volume_Å3": {"HSE06": 14.3, "DD-r²SCAN": 14.5, "r²SCAN": 14.8}, "slopes_of_the_formation_energy": {"meV_per_%_of_biaxial_strain": {"(0 0 1), (1 0 0)": {"HSE06": -768, "DD-r²SCAN": -785, "r²SCAN": -769}, "(0 1 0)": {"HSE06": -686, "DD-r²SCAN": -704, "r²SCAN": -689}}, "meV_per_%_of_strain_under_uniaxial_stress": {"[1 1 0], [1 -1 0], [0 1 1], [0 1 -1]": {"HSE06": -380, "DD-r²SCAN": -388, "r²SCAN": -379}, "[1 0 -1], [1 0 1]": {"HSE06": -340, "DD-r²SCAN": -349, "r²SCAN": -340}}}}, {"charge": -1, "net_spin_μB": 0, "structure_in_HSE06": {"point_group_within_0.04_Å": "-43m", "in_words": "One Re has 4 C at 1.83 Å, and lies on a site of C, which in the perfect crystal has 4 neighbours at a mean 1.53 Å.", "nearest_atoms_Å": ["Re 0.00 0.00 0.00", "C 1.06 -1.06 -1.06", "C -1.06 1.06 -1.06", "C -1.06 -1.06 1.06", "C 1.06 1.06 1.06"]}, "Bader_charges_and_volumes_in_HSE06": "Re +0.88 e and 11.3 Å³", "elastic_dipole_eV": {"HSE06": [42.7, 42.7, 42.7, 0.0, 0.0, 0.0], "DD-r²SCAN": [43.2, 43.2, 43.2, 0.0, 0.0, 0.0], "r²SCAN": [42.2, 42.2, 42.2, 0.0, 0.0, 0.0]}, "relaxation_volume_Å3": {"HSE06": 14.5, "DD-r²SCAN": 14.7, "r²SCAN": 15.0}, "relaxation_volume_with_the_Fermi_level_at_the_conduction_band_Å3": {"HSE06": 13.7, "DD-r²SCAN": 13.8, "r²SCAN": 14.2}, "slopes_of_the_formation_energy": {"meV_per_%_of_biaxial_strain": {"(0 0 1), (0 1 0), (1 0 0)": {"HSE06": -751, "DD-r²SCAN": -769, "r²SCAN": -752}}, "meV_per_%_of_strain_under_uniaxial_stress": {"[1 1 0], [1 -1 0], [1 0 -1], [0 1 1], [1 0 1], [0 1 -1]": {"HSE06": -372, "DD-r²SCAN": -380, "r²SCAN": -371}}}}], "levels": [{"transition": "(+1/0)", "above_the_valence_band_eV": {"HSE06": 1.53, "DD-r²SCAN": 1.72, "r²SCAN": 1.12}, "growth_of_its_distance_from_the_valence_band_meV_per_GPa": {"HSE06": 0, "DD-r²SCAN": 0, "r²SCAN": 0}, "growth_of_its_distance_from_the_conduction_band_meV_per_GPa": {"HSE06": 5, "DD-r²SCAN": 5, "r²SCAN": 5}}, {"transition": "(0/-1)", "above_the_valence_band_eV": {"HSE06": 3.23, "DD-r²SCAN": 3.37, "r²SCAN": 2.66}, "growth_of_its_distance_from_the_valence_band_meV_per_GPa": {"HSE06": 1, "DD-r²SCAN": 1, "r²SCAN": 1}, "growth_of_its_distance_from_the_conduction_band_meV_per_GPa": {"HSE06": 4, "DD-r²SCAN": 4, "r²SCAN": 4}}], "agreement_of_the_methods": "Each of the defect's volumes and slopes has 3 methods. Of the 15 that aren't close to zero, they agree on every sign, and their range is a median 3% of the largest size.", "series_in_HSE06": {"hydrostatic_pressure": {"volume_change_%": [-1.5, 0.0, 1.5], "pressure_GPa": [7.27, 0.0, -6.85], "band_gap_eV": [5.365, 5.327, 5.29], "charge_+1": {"change_in_formation_energy_meV": [640, 0, -622], "the_same_at_the_conduction_band_meV": [678, 0, -659], "mean_distance_from_Re_to_its_4_nearest_C_Å": [1.835, 1.841, 1.847]}, "charge_0": {"change_in_formation_energy_meV": [640, 0, -623], "mean_distance_from_Re_to_its_4_nearest_C_Å": [1.831, 1.837, 1.843]}, "charge_-1": {"change_in_formation_energy_meV": [649, 0, -633], "mean_distance_from_Re_to_its_4_nearest_C_Å": [1.826, 1.832, 1.838]}, "(+1/0)_above_the_valence_band_eV": [1.535, 1.535, 1.534], "(0/-1)_above_the_valence_band_eV": [3.239, 3.231, 3.221]}, "biaxial_strain_on_(0 0 1)_unless_another_is_named": {"strain_%": [-2.0, -1.0, 0.0, 1.0, 2.0], "stress_GPa": [-26.75, -12.89, 0.0, 11.97, 23.08], "volume_change_per_unit_strain": 1.76, "band_gap_eV": [5.068, 5.2, 5.327, 4.951, 4.59], "rise_of_the_valence_top_beyond_its_mean_slope_meV": [146, 69, 0, 130, 254], "what_spin–orbit_coupling_would_add_to_that_rise_meV": [0, 0, 0, -5, -5], "charge_+1": {"change_in_formation_energy_meV": [1639, 813, 0, -606, -1208], "the_same_at_the_conduction_band_meV": [1380, 686, 0, -982, -1945], "mean_distance_from_Re_to_its_4_nearest_C_Å": [1.826, 1.834, 1.841, 1.849, 1.856]}, "charge_0": {"plane": ["(0 1 0)", "(0 1 0)", null, "(0 0 1)", "(0 0 1)"], "change_in_formation_energy_meV": [1385, 690, 0, -772, -1533], "mean_distance_from_Re_to_its_4_nearest_C_Å": [1.822, 1.829, 1.837, 1.844, 1.851]}, "charge_-1": {"change_in_formation_energy_meV": [1395, 691, 0, -872, -1721], "mean_distance_from_Re_to_its_4_nearest_C_Å": [1.819, 1.825, 1.832, 1.839, 1.846]}, "(+1/0)_above_the_valence_band_eV": [1.281, 1.411, 1.535, 1.369, 1.21], "(0/-1)_above_the_valence_band_eV": [3.24, 3.232, 3.231, 3.13, 3.043]}, "uniaxial_stress_along_[1 1 0]_unless_another_is_named": {"strain_%": [-1.0, 0.0, 1.0], "stress_GPa": [-12.67, 0.0, 11.93], "volume_change_per_unit_strain": 0.87, "band_gap_eV": [5.246, 5.327, 5.129], "rise_of_the_valence_top_beyond_its_mean_slope_meV": [52, 0, 63], "what_spin–orbit_coupling_would_add_to_that_rise_meV": [-4, 0, -4], "charge_+1": {"change_in_formation_energy_meV": [415, 0, -306], "the_same_at_the_conduction_band_meV": [334, 0, -504], "mean_distance_from_Re_to_its_4_nearest_C_Å": [1.838, 1.841, 1.845]}, "charge_0": {"direction": ["[1 0 -1]", null, "[1 1 0]"], "change_in_formation_energy_meV": [336, 0, -381], "mean_distance_from_Re_to_its_4_nearest_C_Å": [1.833, 1.837, 1.84]}, "charge_-1": {"change_in_formation_energy_meV": [322, 0, -432], "mean_distance_from_Re_to_its_4_nearest_C_Å": [1.829, 1.832, 1.836]}, "(+1/0)_above_the_valence_band_eV": [1.456, 1.535, 1.459], "(0/-1)_above_the_valence_band_eV": [3.217, 3.231, 3.179]}}, "run_times": ["HSE06 relaxation and search for lower states of the perfect supercell, in the DFT code (256 atoms): 571 s on 8 vCPUs (AMD EPYC).", "HSE06 relaxation and search for lower states, in the DFT code, 3 runs (256 atoms): 24 to 54 s each on one H100.", "HSE06 relaxations and searches for lower states under strain of the perfect supercell, in the DFT code, 2 runs (256 atoms): 40 to 52 s each on one H200.", "HSE06 relaxations and searches for lower states under strain of the perfect supercell, in the DFT code, 3 runs (256 atoms): 32 to 60 s each on one H100.", "HSE06 relaxations and searches for lower states under strain, in the DFT code, 3 runs (256 atoms): 129 to 391 s each on one H100.", "r²SCAN relaxation and search for lower states of the perfect supercell, in the DFT code (256 atoms): 114 s on 8 vCPUs (AMD EPYC).", "r²SCAN relaxation, in the DFT code, 2 runs (256 atoms): 33 to 117 s each on 8 vCPUs (AMD EPYC).", "DD-r²SCAN relaxation and search for lower states of the perfect supercell, in the DFT code (256 atoms): 37 s on one H200.", "DD-r²SCAN relaxation and search for lower states, in the DFT code, 3 runs (256 atoms): 37 to 73 s each on one H100.", "r²SCAN relaxation and search for lower states, in the DFT code, 3 runs (256 atoms): 256 to 1,169 s each on 8 vCPUs (AMD EPYC, Intel Xeon)."]}